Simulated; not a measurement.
{"series": "Core-level shifts of the host's atoms around a guest on a site of In next to an interstitial H in In₀.₅Ga₀.₅As, with In and Ga in alternate (001) planes (the real alloy is mostly random)", "what_changes": "the guest and the charge, and with them at times the shape or the kind of site", "about": "These values are gathered from the members' own records, and the series may have further members that aren't given here. A pair of members is compared in the methods that have both. The methods disagree on it if two put it in opposite orders, each by more than any stated margin, and it's otherwise too close to tell if one is within that margin. Signs are counted likewise. A percentage is null where the mean size is within the margin. Agreement between methods doesn't show that they're right.", "quantities": [{"quantity": "the As 3d shift of any As that is bonded to H, or else of the defect's own As, or else of the one whose bonds it changes most, or if our count of bonds finds none, of the one within 5.5 Å that has the largest initial-state shift, against its own site in the perfect crystal (or, if it's on none, the mean of the sites), in eV", "methods_and_checks": ["Each is a ΔSCF shift in VASP, with a whole core hole, on r²SCAN's structure in a cell of 216 sites, and is positive for a higher binding energy. A small v is a vacancy. This method missed its lab check: r²SCAN's shifts of hosts' atoms were a mean 56% off those measured for the same bonds at surfaces, at interfaces and in films, mostly too large at charged defects and too small at neutral ones, and its shifts of guests were 89% off. That of Si–H in silicon had the wrong sign, and no metal's line was checked. This PAW file for As freezes the shallow 3d shell that holds the hole, which can put its shifts off, above all beside O or F. With one k-point, atoms that should be alike beside a deep defect in silicon can differ in their places and shifts, and the most shifted of them is the one given. This host's narrow gap probably gives it the same error."], "members": [{"member": "Si_In–H_i(0)", "note": "The As is on or near a site of its own, 2.4 Å from the nearest part of the defect, and has 1 Si at 2.39 Å, 2 Ga at 2.51 to 2.52 Å and 1 In at 2.65 Å.", "r²SCAN": 0.26, "HSE06": 0.26, "PBEsol": 0.23}, {"member": "Sn_In–H_i(0)", "note": "The As is on or near a site of its own, 2.6 Å from the nearest part of the defect, and has 2 Ga at 2.48 to 2.50 Å, 1 Sn at 2.61 Å and 1 In at 2.64 Å.", "r²SCAN": 0.12, "HSE06": 0.12, "PBEsol": 0.1}], "agreement": {"margin": 0.1, "all methods": {"on_each_member's_sign": {"agree": 1, "disagree": 0, "too_close_to_tell": 1}, "on_each_pair's_order": {"agree": 1, "disagree": 0}}, "HSE06 against r²SCAN": {"on_each_member's_sign": {"agree": 2, "disagree": 0}, "on_each_pair's_order": {"agree": 1, "disagree": 0}, "mean_difference": 0.0, "mean_absolute_difference_as_percent_of_the_mean_size": 0.0, "mean_absolute_difference_in_changes_between_members_as_percent_of_their_mean_size": 0.0}, "PBEsol against r²SCAN": {"on_each_member's_sign": {"agree": 1, "disagree": 0, "too_close_to_tell": 1}, "on_each_pair's_order": {"agree": 1, "disagree": 0}, "mean_difference": -0.025, "mean_absolute_difference_as_percent_of_the_mean_size": 13.2, "mean_absolute_difference_in_changes_between_members_as_percent_of_their_mean_size": 7.1}}}]}